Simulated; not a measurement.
{"material": "Pm-3m HfRu(111) on R-3m La₂GeI₂(0001)", "family": "metals on semiconductors and insulators", "design": {"substrate": "La2GeI2", "film": "HfRu", "fit": 1}, "method": "One abrupt interface between two stoichiometric slabs in vacuum, at 0 K, with the film strained to the substrate. Indices are on the axes of each space group's standard setting. Each crystal was relaxed beforehand in r²SCAN+rVV10 in VASP. The learned potential PET-MAD ranked its faces and endings, and with D3 chose the arrangement, and but for magnetic metals and some other magnets set the film's thinning and inner displacements and each slab's far face, which DFT holds as they are. r²SCAN+rVV10 in our DFT code (PAW, 480 eV, dipole correction) relaxed up to 6 Å on each side of the interface, and the same atoms of each slab alone, for up to three pairs of endings. The values are those of the pair with the highest work of separation less the cost of its two cuts, which is the potential's less what the bare slabs gain in DFT. Band edges are those of the unstrained bulk crystals in HSE06, plus any spin–orbit shift from r²SCAN in VASP, lined up by the atoms' potentials in each slab's middle, and followed to the interface along any field there.", "check_against_measurements": {"summary": "The barriers were compared with published measurements on 249 pairs, whatever face was measured and with a pair's two barriers related by its measured gap, and were 0.45 eV off for electrons and 0.53 for holes (root mean square), with the largest misses on wide gaps. Their differences between two substrates under one metal beat predicting none, though for electrons only narrowly without the gaps of over 5 eV, but those between two metals on one substrate didn't: they were 0.44 eV off against 0.38, though 70% of those measured at 0.2 eV or more had the right sign. The works were compared with those of 62 pairs, mostly from liquid drops on ceramics or glass and then raised by 28% (the median by which the solid metals' calculated surface energies exceed their liquids' measured surface tensions), and were 0.76 J/m² too high on average, most of all on nitrides, SiC and diamond, and their differences were worse than predicting none (1.04 against 0.54 J/m²). The dipole is unchecked. Where two metals' barriers were calculated to differ by 0.65 eV or more, the measured difference was typically a third of that, so a ranking of metals is the calculation's, and may not hold in real contacts. The 25 electron barriers that were calculated at 0.6 eV or less, with 1.5 eV or more for holes, were 0.5 eV too low on average. About a fifth of the library was added after this comparison: most of its magnets, ordered alloys and semimetals, every crystal of over 24 atoms, and those with Pr, Nd or a noble gas. Eleven electron barriers with those metals, seven of them Cr's, were then 0.77 eV off, or 0.43 without Cr on BN, which was 2.2 eV too low. Three more were stopped unfinished.", "properties": {"electron barrier": {"bar": "missed, with an error in a change of substrate of 0.63 eV, against a bar of 0.40 and 1.31 for predicting no change", "least_change_taken_as_resolved": "0.65 eV"}, "hole barrier": {"bar": "missed, with an error in a change of substrate of 0.80 eV, against a bar of 0.40 and 1.71 for predicting no change", "least_change_taken_as_resolved": "0.8 eV"}}, "failed": {"a barrier's change between two metals on one substrate": "an error of 0.44 eV, against a bar of 0.40 and 0.38 for predicting no change", "work of separation": "an error in a change of 1.04 J/m², against a bar of 0.45 and 0.54 for predicting no change"}}, "known_limit": "Against measurements of liquid metals on crystals with a gap, this method's works of separation did worse than predicting no change. They are those of ideal, clean faces, and can be many times the measured ones, above all on diamond, SiC and nitrides. Our DFT code often warns that a k-mesh, which is shifted off Γ, lacks the crystal's symmetry. For 107 bulk crystals with that warning, the HSE06 gaps were within 0.1 eV of VASP's. Its effect on the slabs is untested.", "warnings": ["Nothing tests how far the two crystals would react in time, or whether this interface could be grown. Other faces, endings or oxygen contents can give very different values."], "caution": "Some of these results are doubtful; see the notes after them.", "substrate": {"formula": "La2GeI2", "space_group": "R-3m", "lattice_lengths_A": [4.477, 4.477, 32.445], "face": "(0001)", "cells_in_the_ending": 1, "outer_planes_before_relaxing": "I, La at 2.1 Å", "on_the_relaxed_bare_face": "each element's outermost atom lies at a depth of 0.0 Å for I, 2.1 Å for La and 3.7 Å for Ge", "hse06_gap_eV": 0.64, "r2scan_rvv10_gap_without_spin_orbit_coupling_eV": 0.61, "spin_orbit_coupling_included": true, "bare_ionisation_energy_eV": 5.08, "bare_electron_affinity_eV": 4.44}, "film": {"formula": "HfRu", "space_group": "Pm-3m", "lattice_lengths_A": [3.219, 3.219, 3.219], "face": "(111)", "cells_in_the_ending": 1, "outer_planes_before_relaxing": "Ru, Hf at 0.9 Å, Ru at 1.9 Å, Hf at 2.8 Å", "on_the_relaxed_bare_face": "each element's outermost atom lies at a depth of 0.0 Å for Ru and 0.7 Å for Hf", "note": "The lattice lengths are the unstrained crystal's, and the bare levels the strained film's.", "bare_work_function_eV": 4.15}, "fit": "1 cell of HfRu(111) on 1 of La₂GeI₂(0001), with [1-10] along [1-210], in 17.4 Å² and 29 atoms; the film is strained by −1.7% and −1.7% in the plane and +1.8% along its normal", "values": {"electron_barrier_eV": -0.09, "hole_barrier_eV": 0.73, "work_of_separation_J_per_m2": 1.06, "shortest_distance_across_A": 2.87, "interface_dipole_eV": -0.2}, "standard_errors": {"electron_barrier_eV": 0.2, "hole_barrier_eV": 0.2, "interface_dipole_eV": 0.2}, "definitions": {"electron_barrier_eV": "The substrate's conduction edge less the Fermi level.", "hole_barrier_eV": "The Fermi level less the substrate's valence edge.", "work_of_separation_J_per_m2": "The energy to part the interface into two relaxed slabs, with the film still strained.", "shortest_distance_across_A": "The shortest distance between an atom of the substrate and one of the film.", "interface_dipole_eV": "How far joining raises the film's levels against the substrate's, from where a common vacuum level puts them.", "standard_errors": "Rough allowances for tied endings, a field in a slab, charge in r²SCAN's bands or a semimetal's gap on the k-mesh. They aren't statistical, and leave out the method's own error."}, "search": ["the learned potential PET-MAD, with D3's dispersion, relaxed 32 placings of 2 pairs of endings, and has a work of separation of 1.09 J/m² for this one", "La₂GeI₂ ends, before relaxing and in one cell of its face, in I, La at 2.1 Å", "HfRu ends, before relaxing and in one cell of its face, in Ru, Hf at 0.9 Å, Ru at 1.9 Å, Hf at 2.8 Å"], "other_endings": ["in the same DFT with HfRu ending in Hf, Ru at 0.9 Å, Hf at 1.9 Å, Ru at 2.8 Å, which ranks 0.28 J/m² behind: electron barrier −0.10 eV, hole barrier 0.73 eV, dipole −1.14 eV and work of separation 0.75 J/m², with a bare work function of 3.20 eV for HfRu and Hf–I nearest across (its joined cell's furthest atom, of Ru, moved 0.13 Å; less sure, for charge in r²SCAN's own bands and a negative barrier)"], "bonding": "shortest distance across 2.87 Å (Ru–I, the film's atom first); contacts within 1.17 times their covalent radii and 0.7 Å of both atoms' shortest: Ru–I 11.5 per nm² at 2.87 Å, Hf–I 5.8 per nm² at 2.97 Å", "structure": {"cell_A": [[4.477, 0.0, 0.0], [-2.239, 3.877, 0.0], [0.0, 0.0, 56.0]], "symbols": "I La Ge La I I La Ge La I I La Ge La I Hf Ru Hf Ru Hf Ru Hf Ru Hf Ru Hf Ru Hf Ru", "substrate_atoms": 15, "positions_from_the_learned_potential_A": [[-0.0, 0.01, 6.52], [2.24, 1.29, 8.59], [-0.0, 2.59, 10.26], [2.24, 3.88, 11.95], [2.24, 1.29, 14.02], [-0.0, 2.58, 17.36], [0.0, 0.0, 19.42], [2.24, 1.29, 21.09], [-0.0, 2.58, 22.77], [0.0, 0.0, 24.83], [2.24, 1.29, 28.17], [0.0, 2.58, 30.23], [4.47, 0.0, 31.93], [2.23, 1.3, 33.52], [-0.03, 2.6, 35.6], [1.19, 1.89, 49.48], [3.43, 0.6, 48.53], [-1.05, 3.18, 47.74], [1.19, 1.89, 46.74], [3.43, 0.6, 45.79], [-1.05, 3.18, 44.82], [1.19, 1.89, 43.87], [3.43, 0.6, 42.93], [-1.05, 3.18, 41.96], [1.19, 1.89, 41.04], [3.43, 0.59, 40.05], [-1.05, 3.18, 39.21], [1.2, 1.88, 38.19], [3.33, 0.65, 37.39]], "relaxed_positions_A": [[-0.0, 0.01, 6.52], [2.24, 1.29, 8.59], [-0.0, 2.59, 10.26], [2.24, 3.88, 11.95], [2.24, 1.29, 14.02], [0.0, 2.58, 17.36], [0.0, 0.0, 19.42], [2.24, 1.29, 21.09], [0.0, 2.58, 22.77], [0.0, 0.0, 24.83], [2.24, 1.29, 28.17], [0.0, 2.58, 30.23], [4.46, 0.01, 31.93], [2.22, 1.3, 33.53], [-0.05, 2.61, 35.61], [1.24, 1.86, 49.49], [3.48, 0.57, 48.53], [-1.0, 3.16, 47.74], [1.24, 1.87, 46.74], [3.47, 0.57, 45.8], [-1.0, 3.16, 44.83], [1.23, 1.87, 43.88], [3.47, 0.58, 42.94], [-1.01, 3.16, 41.98], [1.23, 1.87, 41.06], [3.47, 0.58, 40.07], [-1.02, 3.17, 39.24], [1.22, 1.88, 38.2], [3.3, 0.67, 37.41]], "largest_force_eV_per_A": 0.041}, "notes_on_the_results": {"warnings": ["The Fermi level has reached r²SCAN's own conduction band, whose carriers hold it back, so the barriers are less sure. The edges are read just behind the relaxed atoms.", "A negative barrier's size isn't reliable, since the edges were corrected after the charge had settled, and the k-mesh misses the band's extremum. It means that there is little or no barrier, and that the other is about the gap."]}, "run_times": ["structure search with the learned potential PET-MAD and D3 (29 atoms): 99 s on 16 vCPUs (AMD EPYC).", "r²SCAN+rVV10 potentials and edges of a bulk crystal in our DFT code (5 atoms): 5 s on 16 vCPUs (AMD EPYC).", "HSE06 band edges of a bulk crystal in our DFT code (5 atoms): 9 s on 16 vCPUs (AMD EPYC).", "r²SCAN+rVV10 relaxation of a slab in our DFT code, 5 runs (14 to 29 atoms): 27 to 184 s each on 16 vCPUs (AMD EPYC, Intel Xeon).", "r²SCAN+rVV10 single point of a slab in our DFT code, 5 runs (14 to 29 atoms): 34 to 234 s each on 16 vCPUs (Intel Xeon)."]}